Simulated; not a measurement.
{"formula": "CsS2", "space_group": "I-42d", "property": "orbital make-up of the electronic states", "method": {"name": "r²SCAN+rVV10, with Löwdin's projections of the states", "program": "our DFT code", "known_error": "In our tests on 61 crystals, our DFT code and VASP agreed within 0.05 eV on a centre and 1 point on a share nine times in ten, but another choice of orbitals often changes a share by 10 to 60% of itself, and typically moves a centre by 0.1 eV, or by 0.3 for an early metal's d and 0.7 for a metal's p."}, "notes": ["Our DFT code projects the states on free atoms' orbitals, made orthogonal by Löwdin's method, and our own script averages over energy, so counts and shares are approximate.", "A shell's centre is the mean energy of the middle 80% of its filled states, over all its element's atoms, and its marks are the means around their 10% and 90% points. Its count includes its share of the bonds, so a formally empty shell has one too.", "Energies are from the valence-band top, and states are counted down to −17 eV. A shell may have gaps between its marks, so its centre is a mean and needn't be a level. Weight in a distant band can pull a mark far out, and the centre too.", "The shares of the highest filled and the lowest empty state are means over any states that are degenerate with them. Those within 0.3 eV can differ, since a flatter band nearby can outweigh that state.", "The rest of the states lies in shells that aren't named, such as most elements' outer s, or in no orbital, as between the atoms. Most metals' empty p shells aren't projected on, so their neighbours' counts and shares take in part of that weight.", "The empty d shell of Cs isn't projected on, so the other atoms' shares take in part of that weight.", "These states are calculated without spin–orbit coupling, which would split Cs 5p.", "The remaining notes are on the crystal's structure and ground state.", "The gap in r²SCAN+rVV10 is typically 20 to 30% too narrow, by our tests."], "values": {"filled_shells": {"Cs 5p": {"electrons_per_atom": 6.0, "centre_eV": -8.11, "lower_mark_eV": -8.4, "upper_mark_eV": -7.8}, "S 3p": {"electrons_per_atom": 4.5, "centre_eV": -2.8, "lower_mark_eV": -7.9, "upper_mark_eV": -0.3}}, "shares_within_0.3_eV_of_the_valence_band_top_percent": {"S 3p": 93, "the rest": 7}, "shares_within_0.3_eV_of_the_conduction_band_bottom_percent": {"S 3p": 73, "the rest": 27}, "shares_of_the_highest_filled_state_percent": {"S 3p": 93, "the rest": 7}, "shares_of_the_lowest_empty_state_percent": {"S 3p": 72, "the rest": 28}}, "structure": {"cell": {"a": 11.379, "c": 13.015}, "sites": [["Cs", "8c", 0, 0, 0.168], ["Cs", "8d", 0.2991, 0.25, 0.125], ["S", "16e", 0.0729, 0.2359, 0.3133], ["S", "16e", 0.1043, 0.6604, 0.641]], "relaxed_in": "r²SCAN+rVV10", "starting_structure": "a guess, made by putting other elements into another crystal's structure, and relaxing or resizing it with learned potentials"}, "ground_state": {"method": "r²SCAN+rVV10", "program": "our DFT code", "energy_above_hull_meV_per_atom": 37, "magnetic_order": "none"}, "notes_on_the_results": {"notes": ["The highest energy at which Cs 5p holds most of the states is −7.72 eV, and the next band begins 2.00 eV above that."]}, "run_times": {"this_property": ["Our DFT code, r²SCAN+rVV10 single point with density of states (24 atoms, 3×3×3 k-mesh, 7×7×7 k-mesh for the density of states): 1.9 min on 16 vCPUs (Intel Xeon)."]}}